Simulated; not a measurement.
{"reaction": "TaBr5 + CH3CH2OH → Ta(CH3CH2O)Br4 + HBr", "what": "Protolysis in the gas: the CH3CH2O of CH3CH2OH takes the place of Br on Ta, and that leaves with its H.", "about": "One reaction of two uncharged molecules in the gas. The first is a precursor for atomic layer or chemical vapour deposition, a fragment of one or the product of its earlier exchanges, and the other a co-reactant, etchant, by-product or radical that it may meet. Such reactions run where doses overlap, and are only analogues of those on a surface. The reaction was listed by rule, so the same pair may react faster in another way, and its molecules may never have been made. Each is taken as a monomer, though some, such as BH3 and many of Al's, dimerise. Formulas show which atoms are joined, and no multiple bonds.", "method": {"program": "PySCF 2.15.1, in Gaussian basis sets with density fitting. Elements beyond Kr have scalar-relativistic core potentials, and lighter ones no relativity.", "search": "The learned potential OrbMol-v2 searched each molecule's shapes, conformers and spins. It sought the path from random guesses with the bonds half made, and by drawing the free molecules together, and followed each saddle down on both sides. Isomers of one complex are taken to interconvert freely.", "structures": "The lowest few forms of each molecule and the lowest path's saddles were relaxed in ωB97X-D3(BJ), in def2-TZVP with def2-SVP on C and H. So were that path's intermediates, and the reactants' complex and the deepest one where the potential binds them by over 34 kJ/mol, in one whole spin. That functional also gave the harmonic vibrations (by finite differences), the dipoles, the Mayer bond orders and the Hirshfeld charges, whose free atoms are spherical, spin-restricted Hartree–Fock ones.", "energies": "Single points on those structures in def2-TZVPD, with no counterpoise correction. ωB97M-V is the main method, and each molecule has the spin that is lowest in it. Open shells are unrestricted, and so is a singlet saddle, pair's complex or molecule with a partly filled d shell, where ωB97X-D3(BJ) finds that lower. Those states were tested for stability only in that functional, from which the others start. The d⁰ molecules of Cr, Ru and Os were tested too, unless a doubt says otherwise, but are taken as open shells only where all four functionals prefer that by 8 kJ/mol or more, since exact exchange favours it. Other singlet molecules are restricted and untested. r²SCAN has no exact exchange, and usually puts barriers too low. Spin–orbit coupling is left out, but for the levels of free O, OH and halogen atoms, which are from separate first-order PBE0 runs in our DFT code.", "thermal_terms": "Ideal gases at 1 bar, of rigid rotors with unscaled harmonic vibrations, each in one conformer. The entropy of modes under about 100 cm⁻¹ is damped by Grimme's formula. All the methods share these terms.", "rates": "Transition-state theory from the free reactants over each saddle, with Eckart's tunnelling. That is in series with their meeting, as hard spheres 5 Å across, and with the products' parting, by detailed balance with such a meeting (or for a single product, with its falling apart at kT/h). They're forward rates, in the limit of high pressure, with any complex in a steady state. An error of 10 kJ/mol changes one eightfold at 300 °C. The shared entropies' error can be tenfold too, and isn't in the spread."}, "known_errors": ["Against measurements on small molecules, ωB97M-V missed three of our five marks. Its reaction enthalpies are off by 7 kJ/mol on average (8%) in 27 cases with no transition metal, which passed, and by 20 (24%) in 14 with one, which missed. Its 16 rates of abstraction are off threefold on average, which passed. Its 12 other rates are off twentyfold, and their changes between like cases by 106%, which missed. The worst are its only two of transition metals: Ti(NMe2)4 with NH3 is ten million times too slow, for no known reason, and Fe(CO)4 with H2, which changes spin, 20,000 times too fast. Its 20 activation energies are off by 7 kJ/mol (42%), which missed. In that order CCSD(T), which lacks that Ti case, is off by 6%, 16%, elevenfold, eightfold and 21%. Four more cases have no calculated rate. Nearly all the rates are of silanes and germanes, and none is of Mo, W, Ru, Rh or Ir, nor of an exchange between centres, a silylation, an addition to an oxo or a transfer of O.", "In 47 random cases with a rate, most of them small, a separate search from other random starts gave one over ten times higher in 1 (2%), by 300,000 times, and over ten times lower in 2.", "DFT refines only the potential's lowest saddle for a stage, unless that fails. "], "molecules": {"TaBr5": {"spin": "singlet", "reacting_bonds": ["Ta–Br 2.46 Å, order 1.15"], "charges_e": ["Ta +0.48"], "dipole_D": 0.01, "symmetry_number": 6}, "CH3CH2OH": {"spin": "singlet", "reacting_bonds": ["H–O 0.96 Å, order 0.98"], "dipole_D": 1.66, "symmetry_number": 1}, "Ta(CH3CH2O)Br4": {"spin": "singlet", "reacting_bonds": ["Ta–O 1.84 Å, order 1.29"], "charges_e": ["Ta +0.55"], "dipole_D": 4.48, "symmetry_number": 1}, "HBr": {"spin": "singlet", "reacting_bonds": ["H–Br 1.42 Å, order 0.99"], "dipole_D": 0.95, "symmetry_number": 1}}, "reaction_enthalpy_at_298_K_kJ_mol": {"ωB97M-V": -50.8, "PW6B95-D3(BJ)": -39.0, "PBE0-D3(BJ)": -38.3, "r²SCAN-D4": -45.2, "range": "12.5 kJ/mol, 29% of their mean size", "signs": "agree"}, "of_which_zero_point_kJ_mol": -10.1, "reaction_entropy_at_298_K_J_mol_K": -6.7, "ωB97M-V_reaction_free_energy_at_1_bar_kJ_mol": {"100 °C": -47.8, "200 °C": -46.4, "300 °C": -45.0, "400 °C": -43.7}, "paths": [{"whole_spin": "singlet", "tries": 176, "path": "The lowest found. A lower one may exist.", "stages": [{"saddle_between": "the reactants' complex and the products' complex, by descents on the potential, whose saddle is like this one", "imaginary_mode_cm-1": "701i", "enthalpy_over_the_free_reactants_at_298_K_kJ_mol": {"ωB97M-V": -16.3, "PW6B95-D3(BJ)": -9.9, "PBE0-D3(BJ)": -14.3, "r²SCAN-D4": -21.7, "range": "11.8 kJ/mol, 76% of their mean size", "signs": "agree"}, "of_which_zero_point_kJ_mol": -10.9, "entropy_at_298_K_J_mol_K": -165.4, "parting": ["Ta–Br 2.84 Å, order 0.49", "H–O 1.44 Å, order 0.20"], "forming": ["Ta–O 1.97 Å, order 0.89", "H–Br 1.55 Å, order 0.71"], "charge_on_the_first_reactants_atoms_e": -0.06, "structure_Å": "Ta 0.00 0.00 0.00; Br -2.29 0.19 -0.85; Br 0.29 -2.35 0.40; Br -0.84 0.48 2.29; Br 0.88 -0.04 -2.30; Br 0.20 2.82 -0.26; C 3.93 0.97 1.62; H 4.55 0.75 2.51; H 3.85 2.07 1.53; H 4.44 0.58 0.73; C 2.56 0.35 1.78; H 2.02 0.74 2.67; H 2.62 -0.75 1.88; O 1.75 0.63 0.63; H 1.38 1.99 0.31"}], "lowest_complexes_found": [{"what": "the reactants' complex", "enthalpy_over_the_free_reactants_at_298_K_kJ_mol": {"ωB97M-V": -91.5, "PW6B95-D3(BJ)": -85.1, "PBE0-D3(BJ)": -83.0, "r²SCAN-D4": -83.5, "range": "8.5 kJ/mol, 10% of their mean size", "signs": "agree"}, "entropy_at_298_K_J_mol_K": -158.0, "parting": ["Ta–Br 2.50 Å, order 1.03", "H–O 0.97 Å, order 0.91"], "forming": ["Ta–O 2.26 Å, order 0.40", "H–Br 2.55 Å, order 0.03"], "charge_on_the_first_reactants_atoms_e": -0.23}]}], "rates": {"°C": [100, 200, 300, 400], "log10_rate_constant_cm3_per_molecule_and_s": {"ωB97M-V": [-12.9, -13.3, -13.5, -13.7], "PW6B95-D3(BJ)": [-13.8, -14.0, -14.1, -14.2], "PBE0-D3(BJ)": [-13.2, -13.5, -13.7, -13.8], "r²SCAN-D4": [-12.1, -12.7, -13.0, -13.2], "range": [1.7, 1.3, 1.1, 1.0]}, "ωB97M-V_log10_chance_per_collision": [-3.4, -3.9, -4.1, -4.3], "ωB97M-V_limited_at_300_°C_by": "a saddle", "ωB97M-V_tunnelling_factor_at_the_highest_saddle": [1.0, 1.0, 1.0, 1.0]}, "doubts": ["Some of these results are doubtful; see the notes after them."], "notes_on_the_results": {"doubts": ["Its highest saddle lies below the free reactants in electronic energy, where transition-state theory overstates the rate. No barrier was sought on the way into the complex before it."]}, "run_times": ["search over shapes, conformers and spins, with the learned potential OrbMol-v2, 4 runs (2 to 13 atoms): 14 to 56 s each on 4 vCPUs (AMD EPYC, Intel Xeon).", "ωB97X-D3(BJ) relaxations and vibrations, and single points in four functionals, in PySCF (6 atoms): 1,615 s on 8 vCPUs (AMD EPYC).", "ωB97X-D3(BJ) relaxations and vibrations, and single points in four functionals, in PySCF, 2 runs (2 to 9 atoms): 10 to 112 s each on 4 vCPUs (AMD EPYC, Intel Xeon).", "ωB97X-D3(BJ) relaxations and vibrations, and single points in four functionals, in PySCF (13 atoms): 4,258 s on 16 vCPUs (Intel Xeon).", "search for a reaction's path, with the learned potential OrbMol-v2, 2 runs (15 atoms): 480 to 519 s each on 16 vCPUs (AMD EPYC).", "ωB97X-D3(BJ) saddle search and vibrations, and single points in four functionals, in PySCF (15 atoms): 3,342 s on 16 vCPUs (Intel Xeon).", "ωB97X-D3(BJ) relaxation of a complex, its vibrations, and single points in four functionals, in PySCF (15 atoms): 2,041 s on 16 vCPUs (AMD EPYC)."]}